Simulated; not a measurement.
{"formula": "Mn2Ni5Sn", "space_group": "Pbam", "property": "magnetic ground state among collinear orders", "method": {"name": "r²SCAN", "program": "dft", "known_error": "On metals of V to Ni other than oxides and halides in our tests, it told rightly whether a magnet has a net moment or is an antiferromagnet in 82 of 96, made strong magnets' net moments 14% too large on average, and gave moments to 13 of 22 that have no magnetic order. Its competing phases and elements may have used any of our builds. Put on one zero, their energies agreed within 0.13 meV per atom in nine of ten, but about one magnetic run in fifty ended in another state."}, "notes": ["The moments are spins alone, and a site's is that within a sphere whose radius is about 0.4 of its atom's shortest bond.", "A label such as Ni1 counts that element's sites, in the structure's order.", "The values with spin–orbit coupling rest on a further run, with no atom moved and the spins started along c. All the others leave it out.", "The polarisation is averaged over about 0.1 eV.", "Moments that are too large can reverse the polarisation's sign, as they do in iron.", "In our tests r²SCAN made most magnetic metals' net moments too large, a few by over half. A weak moment can be several times too large, and even a large one may not be real."], "caution": "Some of these results are doubtful; see the notes after them.", "structure": {"cell": {"a": 5.163, "b": 10.245, "c": 3.769}, "sites": [["Mn", "4g", 0.2071, 0.1373, 0], ["Ni", "2b", 0, 0, 0.5], ["Ni", "4g", 0.2317, 0.376, 0], ["Ni", "4h", 0.0375, 0.7541, 0.5], ["Sn", "2d", 0, 0.5, 0.5]], "relaxed_in": "r²SCAN", "starting_structure": "a guess, made by putting other elements into a known structure and scaling its cell"}, "values": {"magnetic_order": "ferromagnetic", "kind_of_order_is_decided_in_this_method": true, "net_moment_μB_per_formula_unit": 10.32, "magnetisation_T": 1.21, "site_moments_μB": {"Mn": 3.65, "Ni1": 0.59, "Ni2": 0.58, "Ni3": 0.7, "Sn": -0.05}, "spin_polarisation_at_fermi_level_percent": 2, "with_spin_orbit": {"sizes_of_spin_moments_μB": {"Mn": 3.65, "Ni": {"from": 0.59, "to": 0.7}}, "net_spin_moment_μB_per_formula_unit": 10.35}, "without_it_on_the_same_k_points": {"sizes_of_spin_moments_μB": {"Mn": 3.65, "Ni": {"from": 0.59, "to": 0.7}}, "net_spin_moment_μB_per_formula_unit": 10.35}, "list_of_orders": [{"order": "parallel spins", "energy_meV_per_magnetic_atom": 0}, {"order": "spins opposed in none of the Mn–Mn pairs at 3.46 Å, none at 3.53 Å and half at 3.77 Å", "energy_meV_per_magnetic_atom": 36}, {"order": "spins opposed in none of the Mn–Mn pairs at 3.46 Å, all at 3.53 Å and none at 3.77 Å", "energy_meV_per_magnetic_atom": 38}, {"order": "spins opposed in half of the Mn–Mn pairs at 3.46 Å, none at 3.53 Å and none at 3.77 Å", "energy_meV_per_magnetic_atom": 48}, {"order": "spins opposed in all of the Mn–Mn pairs at 3.46 Å, none at 3.53 Å and none at 3.77 Å", "energy_meV_per_magnetic_atom": 60}]}, "ground_state": {"method": "r²SCAN", "program": "dft", "energy_above_hull_meV_per_atom": 42}, "notes_on_the_results": {"notes": ["By their coarse meshes of k-points, the list's energies can be several meV off.", "This is the lowest state found from 14 collinear starts. The list's distances and energies, per Mn or Ni atom, are from rougher runs with fewer k-points, on the structure relaxed from parallel spins. With the two compared states relaxed and with the full k-points, the best other state (spins opposed in none of the pairs at 3.46 Å, all at 3.53 Å and none at 3.77 Å) lies 36 meV per Mn or Ni atom higher. The list leaves out further states, from +57 up."]}}